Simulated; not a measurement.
{"series": "The ideal strength of diamond-cubic C in tension along [1 1 1], by pressure", "what_changes": "the hydrostatic pressure", "about": "These values are gathered from the members' own records, and the series may have further members that aren't given here. A pair of members is compared in the methods that have both. The methods disagree on it if two put it in opposite orders, each by more than any stated margin, and it's otherwise too close to tell if one is within that margin. Signs are counted likewise. A percentage is null where the mean size is within the margin. Agreement between methods doesn't show that they're right.", "quantities": [{"quantity": "the peak stress, in GPa", "methods_and_checks": [{"for": ["-2 GPa", "4 GPa", "8 GPa"], "about": "The ideal strength is the first peak of the true stress against the engineering strain, along a path that keeps the cell's periodicity and the symmetry that the load leaves. It is an upper bound for a crystal with no defects, and real ones usually fail far below it. Each functional followed its own path in VASP 6.6.1 (a patched build), but any value of HSE06's is an estimate from a single point. Values of this sort haven't been checked against measurements."}, {"for": ["0 GPa"], "about": "The ideal strength is the first peak of the true stress against the engineering strain, along a path that keeps the cell's periodicity and the symmetry that the load leaves. It is an upper bound for a crystal with no defects, and real ones usually fail far below it. Each functional followed its own path in VASP 6.6.1 (a patched build), but any value of HSE06's is an estimate from a single point. On the cases calculated so far, the main method missed its check against published measurements, most of them taken from abstracts or at second hand: the limit in tension should be at least the strength of the best whiskers, nanowires and sheets, and was 2.4 times that at the median of 31 axes. But it was over 10% below in 5, mostly fcc metals along [1 1 0], whose measurements are themselves doubtful. Over all, the order was right in 84% of the pairs whose measurements differ by over 30%."}], "members": [{"member": "-2 GPa", "r2SCAN": 84.5, "PBEsol": 86.4, "RPBE": 77.0, "HSE06": 95.4}, {"member": "0 GPa", "r2SCAN": 86.4, "PBEsol": 88.6, "RPBE": 79.1, "HSE06": 97.3}, {"member": "4 GPa", "r2SCAN": 90.4, "PBEsol": 93.0, "RPBE": 83.1, "HSE06": 101.0}, {"member": "8 GPa", "r2SCAN": 94.5, "PBEsol": 97.2, "RPBE": 87.0, "HSE06": 107.2}], "agreement": {"margin": 0.2, "all methods": {"on_each_member's_sign": {"agree": 4, "disagree": 0}, "on_each_pair's_order": {"agree": 6, "disagree": 0}}, "PBEsol against r2SCAN": {"on_each_member's_sign": {"agree": 4, "disagree": 0}, "on_each_pair's_order": {"agree": 6, "disagree": 0}, "mean_difference": 2.35, "mean_absolute_difference_as_percent_of_the_mean_size": 2.6, "mean_absolute_difference_in_changes_between_members_as_percent_of_their_mean_size": 8.2}, "RPBE against r2SCAN": {"on_each_member's_sign": {"agree": 4, "disagree": 0}, "on_each_pair's_order": {"agree": 6, "disagree": 0}, "mean_difference": -7.4, "mean_absolute_difference_as_percent_of_the_mean_size": 8.3, "mean_absolute_difference_in_changes_between_members_as_percent_of_their_mean_size": 2.4}, "HSE06 against r2SCAN": {"on_each_member's_sign": {"agree": 4, "disagree": 0}, "on_each_pair's_order": {"agree": 6, "disagree": 0}, "mean_difference": 11.3, "mean_absolute_difference_as_percent_of_the_mean_size": 12.7, "mean_absolute_difference_in_changes_between_members_as_percent_of_their_mean_size": 18.5}}}, {"quantity": "the strain at the peak, in per cent", "methods_and_checks": [{"for": ["-2 GPa", "4 GPa", "8 GPa"], "about": "The ideal strength is the first peak of the true stress against the engineering strain, along a path that keeps the cell's periodicity and the symmetry that the load leaves. It is an upper bound for a crystal with no defects, and real ones usually fail far below it. Each functional followed its own path in VASP 6.6.1 (a patched build), but any value of HSE06's is an estimate from a single point. Values of this sort haven't been checked against measurements."}, {"for": ["0 GPa"], "about": "The ideal strength is the first peak of the true stress against the engineering strain, along a path that keeps the cell's periodicity and the symmetry that the load leaves. It is an upper bound for a crystal with no defects, and real ones usually fail far below it. Each functional followed its own path in VASP 6.6.1 (a patched build), but any value of HSE06's is an estimate from a single point. On the cases calculated so far, the main method missed its check against published measurements, most of them taken from abstracts or at second hand: the limit in tension should be at least the strength of the best whiskers, nanowires and sheets, and was 2.4 times that at the median of 31 axes. But it was over 10% below in 5, mostly fcc metals along [1 1 0], whose measurements are themselves doubtful. Over all, the order was right in 84% of the pairs whose measurements differ by over 30%."}], "members": [{"member": "-2 GPa", "r2SCAN": 12.5, "PBEsol": 12.5, "RPBE": 12.5}, {"member": "0 GPa", "r2SCAN": 12.5, "PBEsol": 13.8, "RPBE": 12.5}, {"member": "4 GPa", "r2SCAN": 12.5, "PBEsol": 13.4, "RPBE": 12.5}, {"member": "8 GPa", "r2SCAN": 13.8, "PBEsol": 13.7, "RPBE": 13.1}], "agreement": {"margin": 2.0, "all methods": {"on_each_member's_sign": {"agree": 4, "disagree": 0}, "on_each_pair's_order": {"agree": 0, "disagree": 0, "too_close_to_tell": 6}}, "PBEsol against r2SCAN": {"on_each_member's_sign": {"agree": 4, "disagree": 0}, "on_each_pair's_order": {"agree": 0, "disagree": 0, "too_close_to_tell": 6}, "mean_difference": 0.525, "mean_absolute_difference_as_percent_of_the_mean_size": 4.5, "mean_absolute_difference_in_changes_between_members_as_percent_of_their_mean_size": null}, "RPBE against r2SCAN": {"on_each_member's_sign": {"agree": 4, "disagree": 0}, "on_each_pair's_order": {"agree": 0, "disagree": 0, "too_close_to_tell": 6}, "mean_difference": -0.175, "mean_absolute_difference_as_percent_of_the_mean_size": 1.4, "mean_absolute_difference_in_changes_between_members_as_percent_of_their_mean_size": null}}}]}